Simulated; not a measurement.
{"title": "La dissolved in Ta₅N₆", "series": ["Guests in Ta₅N₆, between the sites", "Guests in Ta₅N₆, on the Ta site", "La in conducting nitrides, between the sites", "La in conducting nitrides, on a metal's site"], "method": "Plane-wave PAW DFT in our DFT code, in a neutral periodic cell of the ideal crystal, of fixed size, at 0 K, with no zero-point energy or spin–orbit coupling. The learned potentials PET-MAD-S 1.6 and PET-OMat-S 1.0 proposed starting structures, and give none of the values. r²SCAN relaxed them with quicker settings: a 2×2×1 k-mesh, a smearing of 0.2 eV, coarser grids, larger cores for a host's late metals, and plane waves that fade out around 390 eV. r²SCAN's energies are single points at those structures, on a 7×7×3 mesh (interpolated from a coarser one) with that cutoff at 510 eV and a search for lower electronic and magnetic states, and are extrapolated from a smearing of 0.1 eV to none. PBEsol, RPBE and optB86b-vdW gave single points on the coarse mesh, with spin only where r²SCAN has moments and with those structures stretched to each one's own lattice, and take r²SCAN's correction for the mesh. Tantalum has 13 valence electrons.", "definitions": "A solution energy is that of putting one guest atom in the crystal, and is positive where that costs energy. The guest comes from double hexagonal close-packed La. A removed host atom joins its own pure element (body-centred cubic Ta; N₂ gas), so energies for different sites aren't for one equilibrium. A relaxation volume is by how much the defect would swell the crystal at a fixed shape (which the bulk modulus also assumes), from the cell's pressure. The strain energy is roughly what that swelling would take off the solution energy, and hasn't been taken off.", "known_errors": "These solution energies haven't been checked against measurements. In tests, a final mesh 1.6 times as dense moved 9 solution energies by 0.03 eV on average (0.9% of their size, and 0.06 eV at most). Cells of twice the size moved 15 solution energies by 0.05 eV on average (1.4% of their size, and 0.19 eV at most). VASP in our DFT code's place moved 9 solution energies by 0.01 eV on average (0.3% of their size, and 0.03 eV at most).", "host": {"name": "Ta₅N₆", "structure": "Nb₅N₆ type, with ordered metal vacancies", "space_group": "P6_3/mcm (193)", "r²SCAN lattice constants, Å": [5.186, 5.186, 10.42], "r²SCAN bulk modulus, GPa": 306, "supercell": "176 sites, at least 10.37 Å from their images", "formation energy, eV per atom": {"r²SCAN": -1.3, "PBEsol": -1.31, "RPBE": -0.93, "optB86b-vdW": -1.3}, "r²SCAN mean Bader charges, e": {"Ta": 2.05, "N": -1.71}}, "sites": {"on the Ta site": {"solution energy, eV": {"against pure Ta": {"r²SCAN": 1.63, "PBEsol": 1.74, "RPBE": 1.33, "optB86b-vdW": 1.55}}, "agreement": "r²SCAN, PBEsol, RPBE and optB86b-vdW put it from 1.33 to 1.74 eV, a spread of 25% of r²SCAN's value.", "in r²SCAN": {"guest's nearest atoms' distances, Å": {"N": [2.33, 2.33, 2.33, 2.33, 2.33, 2.33]}, "guest's Bader charge, e": 1.7, "guest's Bader volume, Å³": 15.2, "guest's moment, μB": 0.0, "relaxation volume, Å³": 14.6, "those distances in the perfect crystal, Å": {"N": [2.13, 2.13, 2.13, 2.13, 2.13, 2.13]}, "guest's distance from the site, Å": 0.0, "largest move of a host atom, Å": 0.21, "strain energy of the fixed cell, eV": 0.1, "atoms around the guest (x y z from it, Å)": "N 0.83 -1.65 -1.41; N 1.85 0.10 1.41; N 1.01 1.55 -1.41; N -0.84 -1.65 1.41; N -1.85 0.10 -1.41; N -1.01 1.55 1.41; Ta 0.00 -3.07 0.00; Ta 2.66 1.54 0.00; Ta -2.66 1.54 0.00; Ta 1.76 -0.05 -2.67; Ta 0.92 -1.50 2.67; Ta -0.93 -1.50 -2.67; Ta 0.83 1.55 2.67; Ta -0.84 1.55 -2.66; Ta -1.76 -0.05 2.66", "each Wyckoff site's energy over the lowest, with the quicker settings, eV": [["4d", 0.0], ["6g", 1.43]]}}, "added, as an interstitial": {"solution energy, eV": {"r²SCAN": 2.44, "PBEsol": 2.18, "RPBE": 2.49, "optB86b-vdW": 2.05}, "agreement": "r²SCAN, PBEsol, RPBE and optB86b-vdW put it from 2.05 to 2.49 eV, a spread of 18% of r²SCAN's value.", "in r²SCAN": {"form": "The guest lies off the sites, 2.18 Å from the nearest.", "guest's nearest atoms' distances, Å": {"N": [2.36, 2.36, 2.36, 2.36, 2.36, 2.36]}, "guest's Bader charge, e": 1.58, "guest's Bader volume, Å³": 15.1, "guest's moment, μB": 0.0, "relaxation volume, Å³": 20.8, "atoms around the guest (x y z from it, Å)": "N -0.96 -1.66 1.39; N 0.96 1.66 -1.38; N 0.96 -1.66 -1.39; N -0.96 1.66 1.38; N -1.92 0.00 -1.39; N 1.92 0.00 1.39; Ta -0.85 -1.47 -2.71; Ta 0.85 1.47 2.71; Ta -1.70 0.00 2.71; Ta 1.70 0.00 -2.71; Ta 0.85 -1.47 2.71; Ta -0.85 1.48 -2.71; Ta 2.78 -1.60 0.00; Ta -2.78 1.61 0.00; Ta 0.00 -3.21 0.00; Ta -2.78 -1.61 0.00; Ta 0.00 3.21 0.00; Ta 2.78 1.61 0.00", "strain energy of the fixed cell, eV": 0.21}}}, "notes_on_the_results": {"doubts": ["In r²SCAN this ideal crystal would gain by forming vacancies at any chemical potentials, so a real one probably differs from it, and nothing is given for an equilibrium."]}, "run_times": ["r²SCAN relaxation of the perfect supercell, in our DFT code (176 atoms): 78 s on 16 vCPUs (AMD EPYC).", "r²SCAN single points at the full cutoff, on the fine mesh with a search for lower electronic states, and on the coarse mesh, in our DFT code (176 atoms): 936 s on 32 vCPUs (Intel Xeon).", "single points in PBEsol, RPBE, optB86b-vdW, in our DFT code (176 atoms): 136 s on 8 vCPUs (AMD EPYC).", "relaxations of a reference crystal or molecule in each functional, in our DFT code, 8 runs (1 to 22 atoms): 5 to 45 s each on 8 vCPUs (AMD EPYC).", "a search for single sites' forms with the learned potential PET-MAD-S 1.6, which only proposes structures (176 atoms): 230 s on 4 vCPUs (Intel Xeon).", "r²SCAN relaxations of one site, in our DFT code (176 atoms): 208 s on 8 vCPUs (AMD EPYC 9755).", "r²SCAN single points at the full cutoff, on the fine mesh with a search for lower electronic states, and on the coarse mesh, in our DFT code, 4 runs (176 to 177 atoms): 45 to 62 s each on one H100.", "single points in PBEsol, RPBE, optB86b-vdW, in our DFT code, 2 runs (176 to 177 atoms): 12 to 29 s each on one H100.", "a search for forms and paths with the learned potential PET-MAD-S 1.6, which only proposes structures (177 atoms): 8,467 s on 8 vCPUs (AMD EPYC).", "a stretch of the search for the lowest path, which is many r²SCAN relaxations and elastic bands, in our DFT code, 2 runs (177 atoms): 303 to 554 s each on one H100.", "a search for forms and paths with the learned potential PET-OMat-S 1.0, which only proposes structures (177 atoms): 4,567 s on 8 vCPUs (Intel Xeon)."]}